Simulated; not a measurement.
{"formula": "BaCl2F8", "space_group": "I-4", "property": "orbital make-up of the electronic states", "method": {"name": "r²SCAN, with Löwdin's projections of the states", "program": "our DFT code", "known_error": "In our tests on 61 crystals, our DFT code and VASP agreed within 0.05 eV on a centre and 1 point on a share nine times in ten, but another choice of orbitals often changes a share by 10 to 60% of itself, and typically moves a centre by 0.1 eV, or by 0.3 for an early metal's d and 0.7 for a metal's p."}, "notes": ["Our DFT code projects the states on free atoms' orbitals, made orthogonal by Löwdin's method, and our own script averages over energy, so counts and shares are approximate.", "A shell's centre is the mean energy of the middle 80% of its filled states, over all its element's atoms, and its marks are the means around their 10% and 90% points. Its count includes its share of the bonds, so a formally empty shell has one too.", "What a shell has below the lowest energy that is counted, as in the 2s bands of N, O and F, is left out, so its count can be short.", "Energies are from the valence-band top, and states are counted down to −12 eV, or −17 for Ba 5p. A shell may have gaps between its marks, so its centre is a mean and needn't be a level. Weight in a distant band can pull a mark far out, and the centre too.", "The shares of the highest filled and the lowest empty state are means over any states that are degenerate with them. Those within 0.3 eV can differ, since a flatter band nearby can outweigh that state.", "The rest of the states lies in shells that aren't named, such as most elements' outer s, or in no orbital, as between the atoms. Most metals' empty p shells aren't projected on, so their neighbours' counts and shares take in part of that weight.", "The empty d shell of Ba is projected on for the shares, and not for the counts.", "The d shell of Ba is wide enough to take in part of the neighbours' states, so its weight in the filled states can be too high.", "These states are calculated without spin–orbit coupling, which would split Ba 5p.", "The remaining notes are on the crystal's structure and ground state.", "The gap of a halide in r²SCAN is typically 25 to 35% too narrow, by our tests."], "values": {"filled_shells": {"Ba 5p": {"electrons_per_atom": 6.0, "centre_eV": -9.69, "lower_mark_eV": -9.8, "upper_mark_eV": -8.6}, "Cl 3p": {"electrons_per_atom": 3.4, "centre_eV": -4.46, "lower_mark_eV": -7.0, "upper_mark_eV": -0.1}, "F 2p": {"electrons_per_atom": 5.4, "centre_eV": -2.74, "lower_mark_eV": -5.8, "upper_mark_eV": -1.1}}, "shares_within_0.3_eV_of_the_valence_band_top_percent": {"F 2p": 52, "Cl 3p": 47, "the rest": 1}, "shares_within_0.3_eV_of_the_conduction_band_bottom_percent": {"Cl 3p": 53, "F 2p": 37, "Ba 5d": 3, "the rest": 6}, "shares_of_the_highest_filled_state_percent": {"F 2p": 52, "Cl 3p": 47, "the rest": 1}, "shares_of_the_lowest_empty_state_percent": {"Cl 3p": 52, "F 2p": 35, "Ba 5d": 5, "the rest": 8}}, "structure": {"cell": {"a": 9.378, "c": 7.88}, "sites": [["Ba", "2a", 0, 0, 0], ["Ba", "2c", 0, 0.5, 0.25], ["Cl", "8g", 0.1569, 0.2222, 0.6329], ["F", "8g", 0.0152, 0.8094, 0.7171], ["F", "8g", 0.0543, 0.7862, 0.26], ["F", "8g", 0.0985, 0.3824, 0.5381], ["F", "8g", 0.1593, 0.2538, 0.0473]], "relaxed_in": "r²SCAN", "starting_structure": "a guess, made by putting other elements into another crystal's structure, and relaxing or resizing it with learned potentials"}, "ground_state": {"method": "r²SCAN", "program": "our DFT code", "energy_above_hull_meV_per_atom": 0, "magnetic_order": "none"}, "notes_on_the_results": {"notes": ["The highest energy at which Ba 5p holds most of the states is −9.54 eV, and the next band begins 2.35 eV above that."]}, "run_times": {"this_property": ["Our DFT code, r²SCAN single point with density of states, 2 runs (22 atoms, 4×4×4 k-mesh, 9×9×9 k-mesh for the density of states): 66 to 80 s each on 16 vCPUs (Intel Xeon).", "Of these, the runs added for the analysis of the shells (methods run: r²SCAN) used 18 vCPU-minutes.", "Of these, the runs added for the analysis of the band edges (methods run: r²SCAN) used 21 vCPU-minutes.", "A calculation may also rest on runs that weren't added for it."]}}